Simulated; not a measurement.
{"material": "P6₃/mmc Ta₄AlC₃(0001) on Fm-3m CaF₂(110)", "family": "metals on semiconductors and insulators", "design": {"substrate": "CaF2", "film": "Ta4AlC3", "fit": 1}, "method": "One abrupt interface between two stoichiometric slabs in vacuum, at 0 K, with the film strained to the substrate. Indices are on the axes of each space group's standard setting. Each crystal was relaxed beforehand in r²SCAN+rVV10 in VASP. The learned potential PET-MAD ranked its faces and endings, and with D3 chose the arrangement, and but for magnetic metals and some other magnets set the film's thinning and inner displacements and each slab's far face, which DFT holds as they are. r²SCAN+rVV10 in our DFT code (PAW, 480 eV, dipole correction) relaxed up to 6 Å on each side of the interface, and the same atoms of each slab alone, for up to three pairs of endings. The values are those of the pair with the highest work of separation less the cost of its two cuts, which is the potential's less what the bare slabs gain in DFT. Band edges are those of the unstrained bulk crystals in HSE06, plus any spin–orbit shift from r²SCAN in VASP, lined up by the atoms' potentials in each slab's middle, and followed to the interface along any field there.", "check_against_measurements": {"summary": "The barriers were compared with published measurements on 249 pairs, whatever face was measured and with a pair's two barriers related by its measured gap, and were 0.45 eV off for electrons and 0.53 for holes (root mean square), with the largest misses on wide gaps. Their differences between two substrates under one metal beat predicting none, though for electrons only narrowly without the gaps of over 5 eV, but those between two metals on one substrate didn't: they were 0.44 eV off against 0.38, though 70% of those measured at 0.2 eV or more had the right sign. The works were compared with those of 62 pairs, mostly from liquid drops on ceramics or glass and then raised by 28% (the median by which the solid metals' calculated surface energies exceed their liquids' measured surface tensions), and were 0.76 J/m² too high on average, most of all on nitrides, SiC and diamond, and their differences were worse than predicting none (1.04 against 0.54 J/m²). The dipole is unchecked. Where two metals' barriers were calculated to differ by 0.65 eV or more, the measured difference was typically a third of that, so a ranking of metals is the calculation's, and may not hold in real contacts. The 25 electron barriers that were calculated at 0.6 eV or less, with 1.5 eV or more for holes, were 0.5 eV too low on average. About a fifth of the library was added after this comparison: most of its magnets, ordered alloys and semimetals, every crystal of over 24 atoms, and those with Pr, Nd or a noble gas. Eleven electron barriers with those metals, seven of them Cr's, were then 0.77 eV off, or 0.43 without Cr on BN, which was 2.2 eV too low. Three more were stopped unfinished.", "properties": {"electron barrier": {"bar": "missed, with an error in a change of substrate of 0.63 eV, against a bar of 0.40 and 1.31 for predicting no change", "least_change_taken_as_resolved": "0.65 eV"}, "hole barrier": {"bar": "missed, with an error in a change of substrate of 0.80 eV, against a bar of 0.40 and 1.71 for predicting no change", "least_change_taken_as_resolved": "0.8 eV"}}, "failed": {"a barrier's change between two metals on one substrate": "an error of 0.44 eV, against a bar of 0.40 and 0.38 for predicting no change", "work of separation": "an error in a change of 1.04 J/m², against a bar of 0.45 and 0.54 for predicting no change"}}, "known_limit": "Against measurements of liquid metals on crystals with a gap, this method's works of separation did worse than predicting no change. They are those of ideal, clean faces, and can be many times the measured ones, above all on diamond, SiC and nitrides. Our DFT code often warns that a k-mesh, which is shifted off Γ, lacks the crystal's symmetry. For 107 bulk crystals with that warning, the HSE06 gaps were within 0.1 eV of VASP's. Its effect on the slabs is untested.", "warnings": ["Nothing tests how far the two crystals would react in time, or whether this interface could be grown. Other faces, endings or oxygen contents can give very different values."], "substrate": {"formula": "CaF2", "space_group": "Fm-3m", "lattice_lengths_A": [5.427, 5.427, 5.427], "face": "(110)", "cells_in_the_ending": 1, "outer_planes_before_relaxing": "CaF₂, CaF₂ at 1.9 Å", "on_the_relaxed_bare_face": "each element's outermost atom lies at a depth of 0.0 Å for F and 0.2 Å for Ca", "hse06_gap_eV": 9.49, "r2scan_rvv10_gap_without_spin_orbit_coupling_eV": 7.94, "spin_orbit_coupling_included": false, "bare_ionisation_energy_eV": 8.78, "bare_electron_affinity_eV": -0.71}, "film": {"formula": "Ta4AlC3", "space_group": "P6_3/mmc", "lattice_lengths_A": [3.118, 3.118, 24.13], "face": "(0001)", "cells_in_the_ending": 1, "outer_planes_before_relaxing": "Al, Ta at 2.2 Å", "on_the_relaxed_bare_face": "each element's outermost atom lies at a depth of 0.0 Å for Al, 2.3 Å for Ta and 3.5 Å for C", "note": "The lattice lengths are the unstrained crystal's, and the bare levels the strained film's.", "bare_work_function_eV": 4.45}, "fit": "10 cells of Ta₄AlC₃(0001) on 4 of CaF₂(110), with [1-100] along [001], in 83.3 Å² and 200 atoms; the film is strained by +0.5% and −1.6% in the plane and +0.7% along its normal", "values": {"electron_barrier_eV": 2.14, "hole_barrier_eV": 7.35, "work_of_separation_J_per_m2": 0.77, "shortest_distance_across_A": 1.81, "interface_dipole_eV": 3.02}, "standard_errors": {}, "definitions": {"electron_barrier_eV": "The substrate's conduction edge less the Fermi level.", "hole_barrier_eV": "The Fermi level less the substrate's valence edge.", "work_of_separation_J_per_m2": "The energy to part the interface into two relaxed slabs, with the film still strained.", "shortest_distance_across_A": "The shortest distance between an atom of the substrate and one of the film.", "interface_dipole_eV": "How far joining raises the film's levels against the substrate's, from where a common vacuum level puts them."}, "search": ["the learned potential PET-MAD, with D3's dispersion, relaxed 32 placings of 2 pairs of endings, and has a work of separation of 1.00 J/m² for this one", "CaF₂ ends, before relaxing and in one cell of its face, in CaF₂, CaF₂ at 1.9 Å", "Ta₄AlC₃ ends, before relaxing and in one cell of its face, in Al, Ta at 2.2 Å"], "other_endings": ["in the same DFT with Ta₄AlC₃ ending in Ta, C at 1.2 Å, Ta at 2.5 Å, which ranks 0.05 J/m² behind: electron barrier 3.02 eV, hole barrier 6.47 eV, dipole +2.59 eV and work of separation 0.72 J/m², with a bare work function of 4.90 eV for Ta₄AlC₃ and Ta–F nearest across (its joined cell's furthest atom, of F, moved 0.73 Å)"], "bonding": "shortest distance across 1.81 Å (Al–F, the film's atom first); contacts within 1.17 times their covalent radii and 0.7 Å of both atoms' shortest: Al–F 4.8 per nm² at 1.81 Å, Al–Ca 7.2 per nm² at 3.12–3.26 Å", "structure": {"cell_A": [[0.0, 5.427, 0.0], [-15.349, 0.0, 0.0], [0.0, 0.0, 43.2]], "symbols": "Ca F F Ca F F Ca F F Ca F F Ca F F Ca F F Ca F F Ca F F Ca F F Ca F F Ca F F Ca F F Ca F F Ca F F Ca F F Ca F F Ca F F Ca F F Ca F F Ca F F Ca F F Ca F F Ca F F Ca F F Ca F F Ca F F Ca F F Ca F F Ca F F Ca F F Ca F F Ca F F Ca F F Ca F F Ca F F Ca F F Ca F F Ca F F Ca F F Ca F F Ta C Ta C Ta C Ta Al Ta C Ta C Ta C Ta Al Ta C Ta C Ta C Ta Al Ta C Ta C Ta C Ta Al Ta C Ta C Ta C Ta Al Ta C Ta C Ta C Ta Al Ta C Ta C Ta C Ta Al Ta C Ta C Ta C Ta Al Ta C Ta C Ta C Ta Al Ta C Ta C Ta C Ta Al", "substrate_atoms": 120, "positions_from_the_learned_potential_A": [[-9.59, 2.71, 6.8], [-11.51, 4.0, 6.62], [-11.51, 1.43, 6.61], [-11.51, 5.43, 8.47], [-9.59, 1.35, 8.58], [-9.59, 4.08, 8.58], [-9.59, 2.71, 10.5], [-11.51, 4.07, 10.46], [-11.51, 1.35, 10.46], [-11.51, 0.0, 12.39], [-9.59, 1.36, 12.39], [-9.59, 4.07, 12.39], [-9.59, 2.71, 14.31], [-11.51, 4.07, 14.31], [-11.51, 1.36, 14.31], [-11.51, 0.0, 16.23], [-9.59, 1.36, 16.23], [-9.59, 4.07, 16.23], [-9.59, 2.71, 18.15], [-11.51, 4.07, 18.15], [-11.51, 1.36, 18.15], [-11.51, 5.43, 20.02], [-9.55, 1.39, 20.12], [-9.64, 4.11, 20.11], [-9.58, 2.83, 21.95], [-11.73, 4.08, 22.14], [-11.3, 1.35, 22.13], [-11.5, 0.01, 23.96], [-9.36, 1.27, 24.85], [-9.61, 4.23, 23.72], [-5.75, 2.71, 6.8], [-7.67, 4.0, 6.62], [-7.67, 1.43, 6.61], [-7.67, 5.43, 8.47], [-5.75, 1.35, 8.58], [-5.75, 4.08, 8.58], [-5.76, 2.71, 10.5], [-7.67, 4.07, 10.46], [-7.67, 1.35, 10.46], [-7.67, 0.0, 12.39], [-5.76, 1.36, 12.39], [-5.76, 4.07, 12.39], [-5.76, 2.71, 14.31], [-7.67, 4.07, 14.31], [-7.67, 1.36, 14.31], [-7.67, 0.0, 16.23], [-5.76, 1.36, 16.23], [-5.76, 4.07, 16.23], [-5.76, 2.71, 18.15], [-7.67, 4.07, 18.15], [-7.67, 1.36, 18.15], [-7.68, 0.03, 19.99], [-5.8, 1.39, 20.12], [-5.7, 4.11, 20.11], [-5.76, 2.82, 21.95], [-7.67, 4.15, 21.91], [-7.68, 1.47, 22.28], [-7.67, 5.32, 23.9], [-5.99, 1.27, 24.85], [-5.73, 4.22, 23.73], [-1.92, 2.71, 6.8], [-3.83, 4.0, 6.62], [-3.83, 1.43, 6.61], [-3.84, 5.43, 8.47], [-1.92, 1.35, 8.58], [-1.92, 4.08, 8.58], [-1.92, 2.71, 10.5], [-3.84, 4.07, 10.46], [-3.84, 1.35, 10.46], [-3.84, 0.0, 12.39], [-1.92, 1.36, 12.39], [-1.92, 4.07, 12.39], [-1.92, 2.71, 14.31], [-3.84, 4.07, 14.31], [-3.84, 1.36, 14.31], [-3.84, 0.0, 16.23], [-1.92, 1.36, 16.23], [-1.92, 4.07, 16.23], [-1.92, 2.71, 18.15], [-3.84, 4.07, 18.15], [-3.84, 1.36, 18.15], [-3.84, 0.0, 20.02], [-1.97, 1.31, 20.11], [-1.87, 4.03, 20.13], [-1.9, 2.6, 21.95], [-3.62, 4.06, 22.14], [-4.06, 1.33, 22.13], [-3.84, 5.42, 23.96], [-1.95, 1.19, 23.72], [-1.67, 4.14, 24.87], [-13.43, 2.71, 6.8], [-15.35, 4.0, 6.62], [-15.35, 1.43, 6.61], [-15.35, 5.43, 8.47], [-13.43, 1.35, 8.58], [-13.43, 4.08, 8.58], [-13.43, 2.71, 10.5], [-15.35, 4.07, 10.46], [-15.35, 1.35, 10.46], [0.0, 0.0, 12.39], [-13.43, 1.36, 12.39], [-13.43, 4.07, 12.39], [-13.43, 2.71, 14.31], [0.0, 4.07, 14.31], [-15.35, 1.36, 14.31], [-15.35, 0.0, 16.23], [-13.43, 1.36, 16.23], [-13.43, 4.07, 16.23], [-13.43, 2.71, 18.15], [-15.35, 4.07, 18.15], [0.0, 1.36, 18.15], [-15.35, 5.4, 19.98], [-13.38, 1.31, 20.11], [-13.47, 4.03, 20.12], [-13.44, 2.6, 21.95], [-0.0, 3.94, 22.28], [-15.35, 1.27, 21.9], [-15.35, 0.1, 23.89], [-13.4, 1.19, 23.72], [-13.69, 4.14, 24.87], [-0.0, 3.08, 36.59], [-1.54, 3.99, 35.38], [-0.0, 4.89, 34.09], [-0.0, 3.09, 32.76], [-1.53, 4.01, 31.43], [-0.0, 4.92, 30.13], [-0.0, 3.14, 28.89], [-1.6, 4.02, 26.69], [-3.07, 3.08, 36.59], [-4.61, 3.99, 35.38], [-3.07, 4.89, 34.09], [-3.07, 3.09, 32.76], [-4.62, 4.01, 31.43], [-3.08, 4.93, 30.14], [-3.06, 3.13, 28.96], [-4.6, 3.98, 26.84], [-1.54, 0.37, 36.59], [-3.07, 1.27, 35.38], [-1.54, 2.18, 34.09], [-1.54, 0.38, 32.76], [-3.07, 1.3, 31.43], [-1.53, 2.21, 30.13], [-1.55, 0.41, 28.95], [-3.06, 1.36, 26.85], [-6.14, 3.08, 36.59], [-7.68, 3.99, 35.38], [-6.14, 4.89, 34.09], [-6.14, 3.09, 32.76], [-7.68, 4.01, 31.41], [-6.16, 4.92, 30.12], [-6.14, 3.11, 28.95], [-7.68, 3.97, 26.83], [-4.61, 0.37, 36.59], [-6.14, 1.27, 35.38], [-4.61, 2.18, 34.09], [-4.61, 0.38, 32.76], [-6.15, 1.29, 31.43], [-4.6, 2.21, 30.14], [-4.62, 0.42, 28.95], [-6.07, 1.35, 26.68], [-9.21, 3.08, 36.59], [-10.75, 3.99, 35.38], [-9.21, 4.89, 34.09], [-9.21, 3.09, 32.76], [-10.74, 4.01, 31.43], [-9.2, 4.92, 30.12], [-9.22, 3.1, 28.95], [-10.75, 3.99, 26.84], [-7.68, 0.37, 36.59], [-9.21, 1.27, 35.38], [-7.68, 2.18, 34.09], [-7.68, 0.38, 32.76], [-9.2, 1.29, 31.43], [-7.68, 2.2, 30.13], [-7.68, 0.42, 28.88], [-9.28, 1.34, 26.68], [-12.28, 3.08, 36.59], [-13.82, 3.99, 35.38], [-12.28, 4.89, 34.09], [-12.28, 3.09, 32.76], [-13.83, 4.01, 31.43], [-12.28, 4.93, 30.14], [-12.3, 3.13, 28.96], [-13.76, 4.03, 26.69], [-10.75, 0.37, 36.59], [-12.28, 1.27, 35.38], [-10.75, 2.18, 34.09], [-10.75, 0.38, 32.76], [-12.29, 1.3, 31.43], [-10.75, 2.21, 30.14], [-10.73, 0.42, 28.95], [-12.29, 1.35, 26.85], [-13.82, 0.37, 36.59], [-0.0, 1.27, 35.38], [-13.82, 2.18, 34.09], [-13.82, 0.38, 32.76], [-0.0, 1.3, 31.42], [-13.83, 2.21, 30.13], [-13.81, 0.4, 28.95], [-0.0, 1.35, 26.84]], "relaxed_positions_A": [[-9.59, 2.71, 6.8], [-11.51, 4.0, 6.62], [-11.51, 1.43, 6.61], [-11.51, 5.43, 8.47], [-9.59, 1.35, 8.58], [-9.59, 4.08, 8.58], [-9.59, 2.71, 10.5], [-11.51, 4.07, 10.46], [-11.51, 1.35, 10.46], [-11.51, 0.0, 12.39], [-9.59, 1.36, 12.39], [-9.59, 4.07, 12.39], [-9.59, 2.71, 14.31], [-11.51, 4.07, 14.31], [-11.51, 1.36, 14.31], [-11.51, 0.0, 16.23], [-9.59, 1.36, 16.23], [-9.59, 4.07, 16.23], [-9.59, 2.71, 18.15], [-11.51, 4.07, 18.15], [-11.51, 1.36, 18.15], [-11.51, 5.42, 20.1], [-9.55, 1.38, 20.05], [-9.66, 4.1, 20.05], [-9.58, 2.8, 21.93], [-11.75, 4.06, 22.05], [-11.28, 1.36, 22.04], [-11.49, 0.01, 23.95], [-9.27, 1.26, 24.91], [-9.61, 4.47, 23.36], [-5.75, 2.71, 6.8], [-7.67, 4.0, 6.62], [-7.67, 1.43, 6.61], [-7.67, 5.43, 8.47], [-5.75, 1.35, 8.58], [-5.75, 4.08, 8.58], [-5.76, 2.71, 10.5], [-7.67, 4.07, 10.46], [-7.67, 1.35, 10.46], [-7.67, 0.0, 12.39], [-5.76, 1.36, 12.39], [-5.76, 4.07, 12.39], [-5.76, 2.71, 14.31], [-7.67, 4.07, 14.31], [-7.67, 1.36, 14.31], [-7.67, 0.0, 16.23], [-5.76, 1.36, 16.23], [-5.76, 4.07, 16.23], [-5.76, 2.71, 18.15], [-7.67, 4.07, 18.15], [-7.67, 1.36, 18.15], [-7.67, 0.03, 20.06], [-5.8, 1.38, 20.05], [-5.69, 4.1, 20.05], [-5.77, 2.8, 21.93], [-7.67, 4.02, 21.78], [-7.67, 1.39, 22.15], [-7.67, 5.32, 23.9], [-6.08, 1.26, 24.91], [-5.73, 4.47, 23.37], [-1.92, 2.71, 6.8], [-3.83, 4.0, 6.62], [-3.83, 1.43, 6.61], [-3.84, 5.43, 8.47], [-1.92, 1.35, 8.58], [-1.92, 4.08, 8.58], [-1.92, 2.71, 10.5], [-3.84, 4.07, 10.46], [-3.84, 1.35, 10.46], [-3.84, 0.0, 12.39], [-1.92, 1.36, 12.39], [-1.92, 4.07, 12.39], [-1.92, 2.71, 14.31], [-3.84, 4.07, 14.31], [-3.84, 1.36, 14.31], [-3.84, 0.0, 16.23], [-1.92, 1.36, 16.23], [-1.92, 4.07, 16.23], [-1.92, 2.71, 18.15], [-3.84, 4.07, 18.15], [-3.84, 1.36, 18.15], [-3.84, -0.0, 20.1], [-1.98, 1.33, 20.05], [-1.87, 4.04, 20.06], [-1.9, 2.61, 21.94], [-3.6, 4.06, 22.05], [-4.07, 1.36, 22.05], [-3.85, 5.43, 23.95], [-1.95, 0.93, 23.37], [-1.6, 4.14, 24.94], [-13.43, 2.71, 6.8], [-15.35, 4.0, 6.62], [-15.35, 1.43, 6.61], [-15.35, 5.43, 8.47], [-13.43, 1.35, 8.58], [-13.43, 4.08, 8.58], [-13.43, 2.71, 10.5], [-15.35, 4.07, 10.46], [-15.35, 1.35, 10.46], [0.0, 0.0, 12.39], [-13.43, 1.36, 12.39], [-13.43, 4.07, 12.39], [-13.43, 2.71, 14.31], [0.0, 4.07, 14.31], [-15.35, 1.36, 14.31], [-15.35, 0.0, 16.23], [-13.43, 1.36, 16.23], [-13.43, 4.07, 16.23], [-13.43, 2.71, 18.15], [-15.35, 4.07, 18.15], [0.0, 1.36, 18.15], [-15.35, 5.39, 20.06], [-13.37, 1.33, 20.05], [-13.48, 4.04, 20.06], [-13.45, 2.61, 21.94], [-0.0, 4.02, 22.15], [-15.35, 1.39, 21.8], [-15.35, 0.08, 23.9], [-13.4, 0.93, 23.37], [-13.77, 4.12, 24.94], [-0.0, 3.1, 36.63], [-1.54, 4.01, 35.42], [-0.0, 4.91, 34.13], [-0.0, 3.11, 32.8], [-1.53, 4.02, 31.47], [-0.0, 4.94, 30.18], [-0.0, 3.14, 28.95], [-1.61, 4.07, 26.75], [-3.07, 3.1, 36.63], [-4.61, 4.01, 35.42], [-3.07, 4.91, 34.13], [-3.07, 3.11, 32.8], [-4.61, 4.02, 31.47], [-3.07, 4.94, 30.19], [-3.07, 3.13, 29.0], [-4.59, 3.94, 26.76], [-1.54, 0.39, 36.63], [-3.07, 1.29, 35.42], [-1.54, 2.2, 34.13], [-1.54, 0.4, 32.8], [-3.07, 1.31, 31.47], [-1.52, 2.23, 30.19], [-1.54, 0.43, 28.98], [-3.06, 1.4, 26.77], [-6.14, 3.1, 36.63], [-7.68, 4.01, 35.42], [-6.14, 4.91, 34.13], [-6.14, 3.11, 32.8], [-7.68, 4.03, 31.46], [-6.15, 4.93, 30.18], [-6.14, 3.13, 28.98], [-7.68, 3.99, 26.73], [-4.61, 0.39, 36.63], [-6.14, 1.29, 35.42], [-4.61, 2.2, 34.13], [-4.61, 0.4, 32.8], [-6.14, 1.3, 31.46], [-4.6, 2.22, 30.19], [-4.61, 0.41, 28.98], [-6.06, 1.36, 26.72], [-9.21, 3.1, 36.63], [-10.75, 4.01, 35.42], [-9.21, 4.91, 34.13], [-9.21, 3.11, 32.8], [-10.74, 4.02, 31.47], [-9.2, 4.93, 30.18], [-9.22, 3.13, 28.98], [-10.76, 3.95, 26.76], [-7.68, 0.39, 36.63], [-9.21, 1.29, 35.42], [-7.68, 2.2, 34.13], [-7.68, 0.4, 32.8], [-9.21, 1.3, 31.46], [-7.68, 2.21, 30.17], [-7.68, 0.41, 28.93], [-9.3, 1.36, 26.72], [-12.28, 3.1, 36.63], [-13.82, 4.01, 35.42], [-12.28, 4.91, 34.13], [-12.28, 3.11, 32.8], [-13.82, 4.02, 31.46], [-12.28, 4.94, 30.19], [-12.28, 3.13, 29.0], [-13.74, 4.07, 26.75], [-10.75, 0.39, 36.63], [-12.28, 1.29, 35.42], [-10.75, 2.2, 34.13], [-10.75, 0.4, 32.8], [-12.28, 1.31, 31.47], [-10.75, 2.22, 30.19], [-10.74, 0.41, 28.98], [-12.29, 1.38, 26.77], [-13.82, 0.39, 36.63], [-0.0, 1.29, 35.42], [-13.82, 2.2, 34.13], [-13.82, 0.4, 32.8], [-0.0, 1.31, 31.47], [-13.83, 2.23, 30.19], [-13.82, 0.43, 28.98], [-0.01, 1.4, 26.73]], "largest_force_eV_per_A": 0.055}, "run_times": ["structure search with the learned potential PET-MAD and D3 (200 atoms): 375 s on 16 vCPUs (AMD EPYC).", "r²SCAN+rVV10 potentials and edges of a bulk crystal in our DFT code (3 atoms): 9 s on 16 vCPUs (Intel Xeon).", "HSE06 band edges of a bulk crystal in our DFT code (3 atoms): 5 s on 16 vCPUs (Intel Xeon).", "r²SCAN+rVV10 relaxation of a slab in our DFT code, 2 runs (200 atoms): 3,867 to 3,963 s each on 16 vCPUs (Intel Xeon).", "r²SCAN+rVV10 relaxation of a slab in our DFT code, 5 runs (80 to 200 atoms): 114 to 1,723 s each on 16 vCPUs (Intel Xeon).", "r²SCAN+rVV10 single point of a slab in our DFT code, 5 runs (80 to 200 atoms): 42 to 565 s each on 16 vCPUs (AMD EPYC, Intel Xeon)."]}